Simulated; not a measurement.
{"formula": "RaMg2S3", "space_group": "Immm", "property": "band gap", "method": {"name": "HSE06, without phonons or spin–orbit coupling, but for the values that name the coupling", "program": "dft", "known_error": "In our tests on 150 semiconductors to which it gave 1 to 4 eV, HSE06 missed the measured gap by 0.3 eV on average, and was up to about 1 eV too narrow in ionic ones."}, "notes": ["The change that spin–orbit coupling makes to the gap is from HSE06 made self-consistent with it.", "Coordinates of k are in the reciprocal axes of the conventional cell.", "The remaining notes are on the crystal's structure and ground state.", "Nearly all the compounds of Ra from which the hull is built are copies of like elements' compounds, so a missing competing phase is likelier than usual."], "structure": {"cell": {"a": 4.207, "b": 5.25, "c": 12.996}, "sites": [["Ra", "2a", 0, 0, 0], ["Mg", "4i", 0, 0, 0.3097], ["S", "2c", 0.5, 0.5, 0], ["S", "4j", 0.5, 0, 0.2048]], "relaxed_in": "r²SCAN", "starting_structure": "a guess, made by putting other elements into another crystal's structure, with its cell estimated from like compounds, by learned potentials and a fit to DFT's volumes"}, "values": {"band_gap_eV": 3.18, "gap_type": "indirect", "valence_top_at": "Γ", "conduction_bottom_at": "zone-boundary point k = (0, 0, 1)", "least_direct_gap_eV": 3.68, "least_direct_gap_at": "Γ", "band_gap_with_spin_orbit_eV": 3.17, "least_direct_gap_with_spin_orbit_eV": 3.66}, "ground_state": {"method": "r²SCAN", "program": "dft", "energy_above_hull_meV_per_atom": 9, "band_gap_eV": 2.68, "band_gap_with_spin_orbit_eV": 2.68, "magnetic_order": "none"}, "run_times": {"this_property": ["HSE06 single point, 2 runs (6 atoms): 8 s (72 k-points) and 9 s (32 k-points) on 16 vCPUs (Intel Xeon).", "HSE06+SOC single point (6 atoms, 32 k-points): 2.2 min on 16 vCPUs (Intel Xeon).", "Together these used 41 vCPU-minutes."]}}